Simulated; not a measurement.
{"series": "Ordered monolayers: R = octyl; bare wurtzite ZnO(10-10); 2.98 molecules per nm²", "what_changes": "the head", "about": "These values are gathered from the members' own records, and the series may have further members that aren't given here. A pair of members is compared in the methods that have both. The methods disagree on it if two put it in opposite orders, each by more than any stated margin, and it's otherwise too close to tell if one is within that margin. Signs are counted likewise. A percentage is null where the mean size is within the margin. Agreement between methods doesn't show that they're right.", "quantities": [{"quantity": "the energy of the equation, per molecule, in eV", "methods_and_checks": ["Plane-wave PAW DFT in VASP 6.6.1, at 0 K with no vibrations. rev-vdW-DF2 relaxed the structures, and r²SCAN+rVV10, optB88-vdW and BEEF-vdW are single points on those. These calculations missed our marks against measured monolayers, as their changes of work function are off by 69 to 87%, mostly too negative, and their energies are unchecked. A second, harder search of 55 random layers found a packing over 0.1 eV lower for 3 of them, by up to 0.3 eV (16%). It moved their changes of work function, which depend strongly on the packing, by about 0.14 eV (12%) on average, and by up to 1.6 eV."], "members": [{"member": "R–COOH → RCOO* + H*", "rev-vdW-DF2": -2.89, "r²SCAN+rVV10": -3.1, "optB88-vdW": -3.29, "BEEF-vdW": -2.68}, {"member": "R–NH₂ → RNH₂*", "rev-vdW-DF2": -2.07, "r²SCAN+rVV10": -2.2, "optB88-vdW": -2.41, "BEEF-vdW": -1.67}, {"member": "R–OH → RO* + H*", "rev-vdW-DF2": -1.96, "r²SCAN+rVV10": -2.1, "optB88-vdW": -2.28, "BEEF-vdW": -1.58}, {"member": "R–PO(OH)₂ → RPO₃H* + H*", "rev-vdW-DF2": -3.78, "r²SCAN+rVV10": -4.05, "optB88-vdW": -4.16, "BEEF-vdW": -3.44}, {"member": "R–SH → RS* + H*", "rev-vdW-DF2": -2.49, "r²SCAN+rVV10": -2.67, "optB88-vdW": -2.81, "BEEF-vdW": -2.21}, {"member": "R–SO₃H → RSO₃* + H*", "rev-vdW-DF2": -3.34, "r²SCAN+rVV10": -3.6, "optB88-vdW": -3.76, "BEEF-vdW": -3.14}], "agreement": {"margin": 0.1, "all methods": {"on_each_member's_sign": {"agree": 6, "disagree": 0}, "on_each_pair's_order": {"agree": 14, "disagree": 0, "too_close_to_tell": 1}}, "r²SCAN+rVV10 against rev-vdW-DF2": {"on_each_member's_sign": {"agree": 6, "disagree": 0}, "on_each_pair's_order": {"agree": 14, "disagree": 0, "too_close_to_tell": 1}, "mean_difference": -0.198, "mean_absolute_difference_as_percent_of_the_mean_size": 7.2, "mean_absolute_difference_in_changes_between_members_as_percent_of_their_mean_size": 8.2}, "optB88-vdW against rev-vdW-DF2": {"on_each_member's_sign": {"agree": 6, "disagree": 0}, "on_each_pair's_order": {"agree": 15, "disagree": 0}, "mean_difference": -0.363, "mean_absolute_difference_as_percent_of_the_mean_size": 13.2, "mean_absolute_difference_in_changes_between_members_as_percent_of_their_mean_size": 5.9}, "BEEF-vdW against rev-vdW-DF2": {"on_each_member's_sign": {"agree": 6, "disagree": 0}, "on_each_pair's_order": {"agree": 14, "disagree": 0, "too_close_to_tell": 1}, "mean_difference": 0.302, "mean_absolute_difference_as_percent_of_the_mean_size": 10.9, "mean_absolute_difference_in_changes_between_members_as_percent_of_their_mean_size": 11.8}}}, {"quantity": "the change of work function, in eV", "methods_and_checks": ["Plane-wave PAW DFT in VASP 6.6.1, at 0 K with no vibrations. rev-vdW-DF2 relaxed the structures, and r²SCAN+rVV10, optB88-vdW and BEEF-vdW are single points on those. These calculations missed our marks against measured monolayers, as their changes of work function are off by 69 to 87%, mostly too negative, and their energies are unchecked. A second, harder search of 55 random layers found a packing over 0.1 eV lower for 3 of them, by up to 0.3 eV (16%). It moved their changes of work function, which depend strongly on the packing, by about 0.14 eV (12%) on average, and by up to 1.6 eV."], "members": [{"member": "R–COOH → RCOO* + H*", "rev-vdW-DF2": -0.78, "r²SCAN+rVV10": -0.73, "optB88-vdW": -0.78, "BEEF-vdW": -0.69}, {"member": "R–NH₂ → RNH₂*", "rev-vdW-DF2": -2.06, "r²SCAN+rVV10": -2.06, "optB88-vdW": -2.07, "BEEF-vdW": -2.04}, {"member": "R–OH → RO* + H*", "rev-vdW-DF2": -0.75, "r²SCAN+rVV10": -0.7, "optB88-vdW": -0.74, "BEEF-vdW": -0.64}, {"member": "R–PO(OH)₂ → RPO₃H* + H*", "rev-vdW-DF2": -0.61, "r²SCAN+rVV10": -0.52, "optB88-vdW": -0.61, "BEEF-vdW": -0.49}, {"member": "R–SH → RS* + H*", "rev-vdW-DF2": -1.21, "r²SCAN+rVV10": -1.16, "optB88-vdW": -1.21, "BEEF-vdW": -1.12}, {"member": "R–SO₃H → RSO₃* + H*", "rev-vdW-DF2": 0.11, "r²SCAN+rVV10": 0.19, "optB88-vdW": 0.11, "BEEF-vdW": 0.22}], "agreement": {"margin": 0.3, "all methods": {"on_each_member's_sign": {"agree": 5, "disagree": 0, "too_close_to_tell": 1}, "on_each_pair's_order": {"agree": 12, "disagree": 0, "too_close_to_tell": 3}}, "r²SCAN+rVV10 against rev-vdW-DF2": {"on_each_member's_sign": {"agree": 5, "disagree": 0, "too_close_to_tell": 1}, "on_each_pair's_order": {"agree": 12, "disagree": 0, "too_close_to_tell": 3}, "mean_difference": 0.0533, "mean_absolute_difference_as_percent_of_the_mean_size": 5.8, "mean_absolute_difference_in_changes_between_members_as_percent_of_their_mean_size": 4.3}, "optB88-vdW against rev-vdW-DF2": {"on_each_member's_sign": {"agree": 5, "disagree": 0, "too_close_to_tell": 1}, "on_each_pair's_order": {"agree": 12, "disagree": 0, "too_close_to_tell": 3}, "mean_difference": 0.0, "mean_absolute_difference_as_percent_of_the_mean_size": 0.4, "mean_absolute_difference_in_changes_between_members_as_percent_of_their_mean_size": 0.8}, "BEEF-vdW against rev-vdW-DF2": {"on_each_member's_sign": {"agree": 5, "disagree": 0, "too_close_to_tell": 1}, "on_each_pair's_order": {"agree": 12, "disagree": 0, "too_close_to_tell": 3}, "mean_difference": 0.09, "mean_absolute_difference_as_percent_of_the_mean_size": 9.8, "mean_absolute_difference_in_changes_between_members_as_percent_of_their_mean_size": 4.6}}}]}